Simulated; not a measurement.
{"reaction": "SiBr4 + SiH2Cl2 → SiBr3Cl + SiH2BrCl", "what": "Exchange of ligands in the gas: Br on Si changes places with Cl on the Si of SiH2Cl2.", "about": "One reaction of two uncharged molecules in the gas. The first is a precursor for atomic layer or chemical vapour deposition, a fragment of one or the product of its earlier exchanges, and the other a co-reactant, etchant, by-product or radical that it may meet. Such reactions run where doses overlap, and are only analogues of those on a surface. The reaction was listed by rule, so the same pair may react faster in another way, and its molecules may never have been made. Each is taken as a monomer, though some, such as BH3 and many of Al's, dimerise. Formulas show which atoms are joined, and no multiple bonds.", "method": {"program": "PySCF 2.15.1, in Gaussian basis sets with density fitting. Elements beyond Kr have scalar-relativistic core potentials, and lighter ones no relativity.", "search": "The learned potential OrbMol-v2 searched each molecule's shapes, conformers and spins. It sought the path from random guesses with the bonds half made, and by drawing the free molecules together, and followed each saddle down on both sides. Isomers of one complex are taken to interconvert freely.", "structures": "The lowest few forms of each molecule and the lowest path's saddles were relaxed in ωB97X-D3(BJ), in def2-TZVP with def2-SVP on C and H. So were that path's intermediates, and the reactants' complex and the deepest one where the potential binds them by over 34 kJ/mol, in one whole spin. That functional also gave the harmonic vibrations (by finite differences), the dipoles, the Mayer bond orders and the Hirshfeld charges, whose free atoms are spherical, spin-restricted Hartree–Fock ones.", "energies": "Single points on those structures in def2-TZVPD, with no counterpoise correction. ωB97M-V is the main method, and each molecule has the spin that is lowest in it. Open shells are unrestricted, and so is a singlet saddle, pair's complex or molecule with a partly filled d shell, where ωB97X-D3(BJ) finds that lower. Those states were tested for stability only in that functional, from which the others start. The d⁰ molecules of Cr, Ru and Os were tested too, unless a doubt says otherwise, but are taken as open shells only where all four functionals prefer that by 8 kJ/mol or more, since exact exchange favours it. Other singlet molecules are restricted and untested. r²SCAN has no exact exchange, and usually puts barriers too low. Spin–orbit coupling is left out, but for the levels of free O, OH and halogen atoms, which are from separate first-order PBE0 runs in our DFT code.", "CCSD(T)": "On restricted Hartree–Fock orbitals with a frozen core, in def2-TZVPP, plus MP2's change on going to def2-QZVPP. It isn't extrapolated to a complete basis. Transition metals' outer s and p shells, and the d shells of Ga to Br and In to I, are correlated in these valence bases with no counterpoise correction, which overbinds their saddles and complexes (by up to 26 kJ/mol, or 39%, in a few tests in MP2).", "thermal_terms": "Ideal gases at 1 bar, of rigid rotors with unscaled harmonic vibrations, each in one conformer. The entropy of modes under about 100 cm⁻¹ is damped by Grimme's formula. All the methods share these terms.", "rates": "Transition-state theory from the free reactants over each saddle, with Eckart's tunnelling. That is in series with their meeting, as hard spheres 5 Å across, and with the products' parting, by detailed balance with such a meeting (or for a single product, with its falling apart at kT/h). They're forward rates, in the limit of high pressure, with any complex in a steady state. An error of 10 kJ/mol changes one eightfold at 300 °C. The shared entropies' error can be tenfold too, and isn't in the spread."}, "known_errors": ["Against measurements on small molecules, ωB97M-V missed three of our five marks. Its reaction enthalpies are off by 7 kJ/mol on average (8%) in 27 cases with no transition metal, which passed, and by 20 (24%) in 14 with one, which missed. Its 16 rates of abstraction are off threefold on average, which passed. Its 12 other rates are off twentyfold, and their changes between like cases by 106%, which missed. The worst are its only two of transition metals: Ti(NMe2)4 with NH3 is ten million times too slow, for no known reason, and Fe(CO)4 with H2, which changes spin, 20,000 times too fast. Its 20 activation energies are off by 7 kJ/mol (42%), which missed. In that order CCSD(T), which lacks that Ti case, is off by 6%, 16%, elevenfold, eightfold and 21%. Four more cases have no calculated rate. Nearly all the rates are of silanes and germanes, and none is of Mo, W, Ru, Rh or Ir, nor of an exchange between centres, a silylation, an addition to an oxo or a transfer of O.", "In 47 random cases with a rate, most of them small, a separate search from other random starts gave one over ten times higher in 1 (2%), by 300,000 times, and over ten times lower in 2.", "DFT refines only the potential's lowest saddle for a stage, unless that fails. "], "molecules": {"SiBr4": {"spin": "singlet", "reacting_bonds": ["Si–Br 2.18 Å, order 1.26"], "charges_e": ["Si +0.25"], "dipole_D": 0.01, "symmetry_number": 12}, "SiH2Cl2": {"spin": "singlet", "reacting_bonds": ["Si–Cl 2.04 Å, order 1.18"], "charges_e": ["Si +0.35"], "dipole_D": 1.23, "symmetry_number": 2}, "SiBr3Cl": {"spin": "singlet", "reacting_bonds": ["Si–Cl 2.02 Å, order 1.26"], "charges_e": ["Si +0.28"], "dipole_D": 0.1, "symmetry_number": 3}, "SiH2BrCl": {"spin": "singlet", "reacting_bonds": ["Si–Br 2.20 Å, order 1.18"], "charges_e": ["Si +0.33"], "dipole_D": 1.2, "symmetry_number": 1}}, "reaction_enthalpy_at_298_K_kJ_mol": {"ωB97M-V": -0.7, "PW6B95-D3(BJ)": 0.1, "PBE0-D3(BJ)": -0.4, "r²SCAN-D4": -0.9, "CCSD(T)": -0.2, "range": "1.0 kJ/mol, of values near zero", "signs": "too near zero to tell"}, "of_which_zero_point_kJ_mol": 0.1, "reaction_entropy_at_298_K_J_mol_K": 18.9, "ωB97M-V_reaction_free_energy_at_1_bar_kJ_mol": {"100 °C": -7.9, "200 °C": -10.1, "300 °C": -12.2, "400 °C": -14.4}, "paths": [{"whole_spin": "singlet", "tries": 192, "path": "The lowest found. A lower one may exist.", "stages": [{"saddle_between": "the reactants' complex and the products' complex, by descents in DFT", "imaginary_mode_cm-1": "122i", "enthalpy_over_the_free_reactants_at_298_K_kJ_mol": {"ωB97M-V": 181.6, "PW6B95-D3(BJ)": 171.2, "PBE0-D3(BJ)": 168.7, "r²SCAN-D4": 179.1, "CCSD(T)": 191.3, "range": "22.6 kJ/mol, 13% of their mean size", "signs": "agree"}, "of_which_zero_point_kJ_mol": 0.8, "entropy_at_298_K_J_mol_K": -156.6, "parting": ["Si–Br 2.32 Å, order 0.88", "Si–Cl 2.32 Å, order 0.69"], "forming": ["Si–Cl 2.60 Å, order 0.44", "Si–Br 2.42 Å, order 0.69"], "charge_on_the_first_reactants_atoms_e": 0.15, "structure_Å": "Br 0.00 0.00 0.00; Si -1.52 -1.66 0.56; Br -3.08 -0.75 -0.76; Br -1.31 -3.63 -0.35; Br -2.45 -1.45 2.52; Cl 0.63 -2.31 1.87; Si 1.85 -0.37 1.52; H 2.97 -1.23 1.13; H 1.53 0.07 2.88; Cl 2.64 1.45 0.77"}]}], "rates": {"°C": [100, 200, 300, 400], "log10_rate_constant_cm3_per_molecule_and_s": {"ωB97M-V": [-40.1, -34.6, -31.0, -28.5], "PW6B95-D3(BJ)": [-38.7, -33.5, -30.1, -27.7], "PBE0-D3(BJ)": [-38.3, -33.2, -29.9, -27.5], "r²SCAN-D4": [-39.8, -34.4, -30.8, -28.3], "CCSD(T)": [-41.5, -35.7, -31.9, -29.2], "range": [3.2, 2.5, 2.0, 1.7]}, "ωB97M-V_log10_chance_per_collision": [-30.5, -25.1, -21.5, -19.0], "ωB97M-V_limited_at_300_°C_by": "a saddle", "ωB97M-V_tunnelling_factor_at_the_highest_saddle": [1.0, 1.0, 1.0, 1.0]}, "run_times": ["search over shapes, conformers and spins, with the learned potential OrbMol-v2, 4 runs (5 atoms): 11 to 20 s each on 4 vCPUs (AMD EPYC, Intel Xeon).", "ωB97X-D3(BJ) relaxations and vibrations, and single points in four functionals, in PySCF, 2 runs (5 atoms): 250 to 312 s each on 8 vCPUs (AMD EPYC).", "ωB97X-D3(BJ) relaxations and vibrations, and single points in four functionals, in PySCF, 2 runs (5 atoms): 66 to 103 s each on 4 vCPUs (AMD EPYC).", "search for a reaction's path, with the learned potential OrbMol-v2, 2 runs (10 atoms): 93 to 387 s each on 16 vCPUs (AMD EPYC, Intel Xeon).", "ωB97X-D3(BJ) saddle search and vibrations, and single points in four functionals, in PySCF (10 atoms): 4,658 s on 16 vCPUs (AMD EPYC).", "CCSD(T) in a triple-zeta basis, and MP2 in that and a quadruple-zeta one, in PySCF (10 atoms): 3,171 s on 32 vCPUs (AMD EPYC).", "CCSD(T) in a triple-zeta basis, and MP2 in that and a quadruple-zeta one, in PySCF, 2 runs (5 atoms): 273 to 351 s each on 16 vCPUs (AMD EPYC).", "CCSD(T) in a triple-zeta basis, and MP2 in that and a quadruple-zeta one, in PySCF, 2 runs (5 atoms): 63 to 89 s each on 4 vCPUs (AMD EPYC)."]}